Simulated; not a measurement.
{"formula": "CuS2O7", "space_group": "P-1", "property": "effective masses", "method": {"name": "r²SCAN without spin–orbit coupling or phonons, as the bare bands' conductivity masses, averaged over each edge's carriers at 300 K", "program": "The DFT code and BoltzTraP2 26.3.1", "known_error": "We have no test on magnets or on bands as narrow as its electrons' and holes', whose masses depend strongly on the functional, and whose real carriers often hop as small polarons."}, "notes": ["A carrier's mass is the harmonic mean over directions.", "The distance to the next band is the least at one k-point, among the states within 0.1 eV of the edge.", "The moments are held in their order, which a real crystal may have lost at 300 K. Another order, even of nearly the same energy, can halve or double a heavy mass.", "Values are capped at 50 mₑ. A heavier mass is only rough, and the interpolation's noise can make it far too light.", "The remaining notes are on the crystal's structure and ground state.", "r²SCAN can choose the wrong magnetic order, or give one to a crystal that really has none."], "caution": "Some of these results are doubtful; see the notes after them.", "structure": {"cell": {"a": 5.047, "b": 6.774, "c": 8.173, "alpha": 88.65, "beta": 89.54, "gamma": 78.04}, "sites": [["Cu", "1a", 0, 0, 0], ["Cu", "1h", 0.5, 0.5, 0.5], ["S", "2i", 0.0448, 0.6339, 0.7415], ["S", "2i", 0.3718, 0.2474, 0.8136], ["O", "2i", 0.0791, 0.2028, 0.1536], ["O", "2i", 0.1444, 0.4676, 0.332], ["O", "2i", 0.1634, 0.1262, 0.8197], ["O", "2i", 0.2229, 0.4736, 0.8715], ["O", "2i", 0.2465, 0.6919, 0.6304], ["O", "2i", 0.4164, 0.8056, 0.0686], ["O", "2i", 0.4533, 0.2697, 0.6438]], "relaxed_in": "r²SCAN", "starting_structure": "a guess, made by putting other elements into another crystal's structure, and relaxing or resizing it with learned potentials"}, "values": {"electron_mass_mₑ": "over 50", "electron_masses_by_direction_mₑ": {"at 4° from [11−1]": 40, "at 17° from [011]": "over 50", "at 30° from the normal to the bc plane": "over 50"}, "electron_density_of_states_mass_mₑ": 21, "effective_density_of_conduction_states_at_300_K_per_cm3": 2.4e+21, "distance_to_the_next_conduction_band_of_its_spin_eV": 0.03, "hole_mass_mₑ": 29, "hole_masses_by_direction_mₑ": {"at 4° from a": 12, "at 5° from c": "over 50", "at 6° from the normal to the ac plane": "over 50"}, "hole_density_of_states_mass_mₑ": 12, "effective_density_of_valence_states_at_300_K_per_cm3": 1.1e+21, "distance_to_the_next_valence_band_of_its_spin_eV": 0.01}, "ground_state": {"method": "r²SCAN", "program": "dft", "energy_above_hull_meV_per_atom": 0, "magnetic_order": "antiferromagnetic"}, "notes_on_the_results": {"notes": ["Electrons: 40.3 mₑ at 4° from [11−1], 270 at 17° from [011] and 380 at 30° from the normal to the bc plane, with a harmonic mean of 96. Their density-of-states mass, with all bands and valleys, is 20.6 mₑ. At the edge's own wavevector, the next band of its spin lies 0.05 eV higher. Among the states within 0.1 eV of the edge, that vertical distance falls to about 0.03 eV.", "Holes: 11.9 mₑ at 4° from a, 78 at 5° from c and 120 at 6° from the normal to the ac plane, with a harmonic mean of 28.5. Their density-of-states mass, with all bands and valleys, is 12.1 mₑ. At the edge's own wavevector, the next band of its spin lies 0.04 eV lower. Among the states within 0.1 eV of the edge, that vertical distance falls to about 0.01 eV.", "The gap of these bands, 1.44 eV, is well under HSE06's, 4.26, but HSE06 can overstate the gaps of such compounds, so either may be the nearer.", "The magnetic cell is twice as large as the crystal's primitive cell. That folds the bands, so the next band can be the same one, brought from another wavevector.", "The remaining notes are on the crystal's structure and ground state.", "Without a U, the gap in r²SCAN of a compound with moments on an open d shell can be several times too narrow."]}, "run_times": {"this_property": ["r²SCAN single point with band energies, 7 runs (40 atoms, 90 k-points, spin-polarised): from 31 s (bands at 1 k-point) to 2.1 min (bands at 160 k-points) on 16 vCPUs (AMD EPYC), summing to 11 min.", "BoltzTraP2, band interpolation and Boltzmann transport (40 atoms, 10 bands, 82 irreducible k-points): 3 s on 4 vCPUs (AMD EPYC).", "Together these used 2.9 vCPU-hours."]}}